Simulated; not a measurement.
{"formula": "Ba2As2TeO9", "space_group": "P-1", "property": "orbital make-up of the electronic states", "method": {"name": "r²SCAN, with Löwdin's projections of the states", "program": "our DFT code", "known_error": "In our tests on 61 crystals, our DFT code and VASP agreed within 0.05 eV on a centre and 1 point on a share nine times in ten, but another choice of orbitals often changes a share by 10 to 60% of itself, and typically moves a centre by 0.1 eV, or by 0.3 for an early metal's d and 0.7 for a metal's p."}, "notes": ["Our DFT code projects the states on free atoms' orbitals, made orthogonal by Löwdin's method, and our own script averages over energy, so counts and shares are approximate.", "A shell's centre is the mean energy of the middle 80% of its filled states, over all its element's atoms, and its marks are the means around their 10% and 90% points. Its count includes its share of the bonds, so a formally empty shell has one too.", "What a shell has below the lowest energy that is counted, as in the 2s bands of N, O and F, is left out, so its count can be short.", "Energies are from the valence-band top, and states are counted down to −12 eV, or −17 for Ba 5p, As 4s and Te 5s. A shell may have gaps between its marks, so its centre is a mean and needn't be a level. Weight in a distant band can pull a mark far out, and the centre too.", "The shares of the highest filled and the lowest empty state are means over any states that are degenerate with them. Those within 0.3 eV can differ, since a flatter band nearby can outweigh that state.", "The rest of the states lies in shells that aren't named, such as most elements' outer s, or in no orbital, as between the atoms. Most metals' empty p shells aren't projected on, so their neighbours' counts and shares take in part of that weight.", "The empty d shell of Ba is projected on for the shares, and not for the counts.", "The d shell of Ba is wide enough to take in part of the neighbours' states, so its weight in the filled states can be too high.", "These states are calculated without spin–orbit coupling, which would split Ba 5p and Te 5p.", "The remaining notes are on the crystal's structure and ground state.", "The gap in r²SCAN is typically 20 to 30% too narrow, by our tests."], "structure": {"cell": {"a": 7.175, "b": 7.499, "c": 9.146, "alpha": 77.16, "beta": 80.8, "gamma": 76.57}, "sites": [["Ba", "2i", 0.1126, 0.3818, 0.2388], ["Ba", "2i", 0.3691, 0.8032, 0.4171], ["As", "2i", 0.1393, 0.1203, 0.6448], ["As", "2i", 0.3736, 0.5158, 0.8154], ["Te", "2i", 0.357, 0.8912, 0.9547], ["O", "2i", 0.0499, 0.7028, 0.3456], ["O", "2i", 0.0728, 0.9142, 0.6722], ["O", "2i", 0.1817, 0.5233, 0.9424], ["O", "2i", 0.288, 0.1535, 0.4826], ["O", "2i", 0.2938, 0.1111, 0.779], ["O", "2i", 0.3319, 0.5139, 0.6416], ["O", "2i", 0.3809, 0.074, 0.0937], ["O", "2i", 0.4361, 0.6647, 0.1415], ["O", "2i", 0.4723, 0.7099, 0.8057]], "relaxed_in": "r²SCAN", "starting_structure": "a guess, made by putting other elements into another crystal's structure, and relaxing or resizing it with learned potentials"}, "values": {"filled_shells": {"Ba 5p": {"electrons_per_atom": 5.9, "centre_eV": -10.09, "lower_mark_eV": -10.3, "upper_mark_eV": -9.0}, "As 4s": {"electrons_per_atom": 0.5, "centre_eV": -7.9, "lower_mark_eV": -9.8, "upper_mark_eV": -6.1}, "As 4p": {"electrons_per_atom": 1.2, "centre_eV": -4.26, "lower_mark_eV": -6.3, "upper_mark_eV": -2.5}, "Te 5s": {"electrons_per_atom": 1.5, "centre_eV": -8.24, "lower_mark_eV": -11.4, "upper_mark_eV": -0.3}, "Te 5p": {"electrons_per_atom": 1.9, "centre_eV": -4.34, "lower_mark_eV": -7.5, "upper_mark_eV": -0.5}, "O 2p": {"electrons_per_atom": 5.1, "centre_eV": -2.17, "lower_mark_eV": -5.9, "upper_mark_eV": -0.5}}, "shares_within_0.3_eV_of_the_valence_band_top_percent": {"O 2p": 79, "Te 5p": 9, "Te 5s": 8, "Ba 5d": 1, "the rest": 3}, "shares_within_0.3_eV_of_the_conduction_band_bottom_percent": {"Te 5p": 43, "O 2p": 21, "Ba 5d": 5, "Te 5s": 4, "As 4s": 4, "As 4p": 2, "the rest": 20}, "shares_of_the_highest_filled_state_percent": {"O 2p": 78, "Te 5s": 12, "Te 5p": 7, "Ba 5d": 1, "the rest": 3}, "shares_of_the_lowest_empty_state_percent": {"Te 5p": 45, "O 2p": 20, "Ba 5d": 7, "Te 5s": 7, "As 4p": 4, "As 4s": 2, "the rest": 16}}, "ground_state": {"method": "r²SCAN", "program": "our DFT code", "energy_above_hull_meV_per_atom": 0, "magnetic_order": "none"}, "notes_on_the_results": {"notes": ["The highest energy at which Ba 5p holds most of the states is −9.89 eV, with no empty range between that and the next filled states."]}, "run_times": {"this_property": ["Our DFT code, r²SCAN single point with density of states, 2 runs (28 atoms, 48 k-points, 448-point k-mesh for the density of states): 1.8 to 2.0 min each on 16 vCPUs (AMD EPYC).", "Of these, the runs added for the analysis of the shells (methods run: r²SCAN) used 33 vCPU-minutes.", "Of these, the runs added for the analysis of the band edges (methods run: r²SCAN) used 29 vCPU-minutes.", "A calculation may also rest on runs that weren't added for it."]}}